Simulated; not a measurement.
{"formula": "SrS2O7", "space_group": "P-1", "property": "infrared spectrum", "method": {"name": "r²SCAN, from the harmonic vibrations at Γ and the Born charges", "program": "dft", "known_error": "In our tests of r²SCAN on 200 measured infrared and Raman lines of 41 crystals, half of the frequencies were within 1.6% and nine in ten within 7%, soft ones worst, but no intensity was compared with a measurement."}, "notes": ["By symmetry, the optical modes are 27Ag, seen in Raman spectra alone; and 30Au, seen in infrared spectra alone.", "Only a few kinds of bond are examined in naming a mode's motion, so it may also stretch others.", "The lines are at their harmonic, transverse frequencies. Stability away from Γ wasn't calculated. Intensities are areas, averaged over directions and for a mole of the formula as it's written. A relative one has the largest as 100, and is null where symmetry forbids the line. Only the main shares of the kinetic energy are given.", "The remaining notes are on the crystal's structure and ground state.", "The gap in r²SCAN is typically 20 to 30% too narrow, by our tests."], "caution": "Some of these results are doubtful; see the notes after them.", "values": {"infrared_active_lines": 30, "strongest_line_cm-1": 1264, "its_intensity_km_per_mol": 1206, "total_intensity_km_per_mol": 5274, "highest_polar_longitudinal_frequency_cm-1": 1348, "lines": [{"frequency_cm-1": 31, "symmetry": "Au", "relative_intensity": 0, "raman_active": false, "kinetic_energy": "O 49%, Sr 35%, S 17%", "motion": "turns S₂O₇ groups"}, {"frequency_cm-1": 36, "symmetry": "Ag", "relative_intensity": null, "raman_active": true, "kinetic_energy": "O 74%, S 26%"}, {"frequency_cm-1": 45, "symmetry": "Ag", "relative_intensity": null, "raman_active": true, "kinetic_energy": "O 86%", "motion": "turns S₂O₇ groups"}, {"frequency_cm-1": 50, "symmetry": "Au", "relative_intensity": 0, "raman_active": false, "kinetic_energy": "O 64%, S 18%, Sr 18%", "motion": "turns S₂O₇ groups"}, {"frequency_cm-1": 62, "symmetry": "Au", "relative_intensity": 1, "raman_active": false, "kinetic_energy": "O 77%, Sr 17%", "motion": "bends S₂O₇ groups"}, {"frequency_cm-1": 65, "symmetry": "Ag", "relative_intensity": null, "raman_active": true, "kinetic_energy": "O 74%, S 26%"}, {"frequency_cm-1": 68, "symmetry": "Au", "relative_intensity": 0, "raman_active": false, "kinetic_energy": "O 81%, Sr 17%", "motion": "turns S₂O₇ groups"}, {"frequency_cm-1": 99, "symmetry": "Ag", "relative_intensity": null, "raman_active": true, "kinetic_energy": "O 74%, S 26%", "motion": "shifts S₂O₇ groups"}, {"frequency_cm-1": 105, "symmetry": "Ag", "relative_intensity": null, "raman_active": true, "kinetic_energy": "O 85%"}, {"frequency_cm-1": 120, "symmetry": "Au", "relative_intensity": 0, "raman_active": false, "kinetic_energy": "O 74%, Sr 25%", "motion": "bends S₂O₇ groups"}, {"frequency_cm-1": 132, "symmetry": "Au", "relative_intensity": 0, "raman_active": false, "kinetic_energy": "Sr 85%"}, {"frequency_cm-1": 135, "symmetry": "Ag", "relative_intensity": null, "raman_active": true, "kinetic_energy": "O 89%", "motion": "bends S₂O₇ groups"}, {"frequency_cm-1": 142, "symmetry": "Au", "relative_intensity": 5, "raman_active": false, "kinetic_energy": "Sr 55%, O 38%"}, {"frequency_cm-1": 153, "symmetry": "Au", "relative_intensity": 3, "raman_active": false, "kinetic_energy": "Sr 63%, O 31%"}, {"frequency_cm-1": 157, "symmetry": "Ag", "relative_intensity": null, "raman_active": true, "kinetic_energy": "O 81%, S 19%"}, {"frequency_cm-1": 168, "symmetry": "Ag", "relative_intensity": null, "raman_active": true, "kinetic_energy": "O 83%, S 17%"}, {"frequency_cm-1": 168, "symmetry": "Au", "relative_intensity": 4, "raman_active": false, "kinetic_energy": "O 46%, Sr 44%"}, {"frequency_cm-1": 187, "symmetry": "Au", "relative_intensity": 5, "raman_active": false, "kinetic_energy": "Sr 59%, O 36%"}, {"frequency_cm-1": 200, "symmetry": "Au", "relative_intensity": 6, "raman_active": false, "kinetic_energy": "O 46%, Sr 46%"}, {"frequency_cm-1": 216, "symmetry": "Ag", "relative_intensity": null, "raman_active": true, "kinetic_energy": "O 91%", "motion": "bends S₂O₇ groups"}, {"frequency_cm-1": 220, "symmetry": "Au", "relative_intensity": 10, "raman_active": false, "kinetic_energy": "O 68%, Sr 25%", "motion": "bends S₂O₇ groups"}, {"frequency_cm-1": 312, "symmetry": "Au", "relative_intensity": 1, "raman_active": false, "kinetic_energy": "O 90%", "motion": "bends S₂O₇ groups"}, {"frequency_cm-1": 313, "symmetry": "Ag", "relative_intensity": null, "raman_active": true, "kinetic_energy": "O 90%", "motion": "bends S₂O₇ groups"}, {"frequency_cm-1": 325, "symmetry": "Au", "relative_intensity": 1, "raman_active": false, "kinetic_energy": "O 84%", "motion": "bends S₂O₇ groups"}, {"frequency_cm-1": 327, "symmetry": "Ag", "relative_intensity": null, "raman_active": true, "kinetic_energy": "O 86%", "motion": "bends S₂O₇ groups"}, {"frequency_cm-1": 335, "symmetry": "Au", "relative_intensity": 3, "raman_active": false, "kinetic_energy": "O 86%", "motion": "bends S₂O₇ groups"}, {"frequency_cm-1": 337, "symmetry": "Ag", "relative_intensity": null, "raman_active": true, "kinetic_energy": "O 87%", "motion": "bends S₂O₇ groups"}, {"frequency_cm-1": 448, "symmetry": "Au", "relative_intensity": 0, "raman_active": false, "kinetic_energy": "O 99%", "motion": "bends S₂O₇ groups"}, {"frequency_cm-1": 449, "symmetry": "Ag", "relative_intensity": null, "raman_active": true, "kinetic_energy": "O 99%", "motion": "bends S₂O₇ groups"}, {"frequency_cm-1": 500, "symmetry": "Au", "relative_intensity": 3, "raman_active": false, "kinetic_energy": "O 90%", "motion": "bends S₂O₇ groups"}, {"frequency_cm-1": 505, "symmetry": "Ag", "relative_intensity": null, "raman_active": true, "kinetic_energy": "O 92%", "motion": "bends S₂O₇ groups"}, {"frequency_cm-1": 549, "symmetry": "Ag", "relative_intensity": null, "raman_active": true, "kinetic_energy": "O 80%, S 20%", "motion": "bends S₂O₇ groups"}, {"frequency_cm-1": 550, "symmetry": "Au", "relative_intensity": 3, "raman_active": false, "kinetic_energy": "O 79%, S 21%", "motion": "bends S₂O₇ groups"}, {"frequency_cm-1": 556, "symmetry": "Ag", "relative_intensity": null, "raman_active": true, "kinetic_energy": "O 76%, S 24%", "motion": "bends S₂O₇ groups"}, {"frequency_cm-1": 557, "symmetry": "Au", "relative_intensity": 0, "raman_active": false, "kinetic_energy": "O 76%, S 23%", "motion": "bends S₂O₇ groups"}, {"frequency_cm-1": 561, "symmetry": "Ag", "relative_intensity": null, "raman_active": true, "kinetic_energy": "S 50%, O 50%", "motion": "bends S₂O₇ groups"}, {"frequency_cm-1": 566, "symmetry": "Au", "relative_intensity": 44, "raman_active": false, "kinetic_energy": "O 52%, S 47%", "motion": "bends S₂O₇ groups"}, {"frequency_cm-1": 588, "symmetry": "Au", "relative_intensity": 5, "raman_active": false, "kinetic_energy": "O 78%, S 21%", "motion": "bends S₂O₇ groups"}, {"frequency_cm-1": 589, "symmetry": "Ag", "relative_intensity": null, "raman_active": true, "kinetic_energy": "O 79%, S 21%", "motion": "bends S₂O₇ groups"}, {"frequency_cm-1": 649, "symmetry": "Au", "relative_intensity": 0, "raman_active": false, "kinetic_energy": "O 72%, S 27%", "motion": "bends S₂O₇ groups"}, {"frequency_cm-1": 651, "symmetry": "Ag", "relative_intensity": null, "raman_active": true, "kinetic_energy": "O 74%, S 26%", "motion": "bends S₂O₇ groups"}, {"frequency_cm-1": 739, "symmetry": "Au", "relative_intensity": 7, "raman_active": false, "kinetic_energy": "O 54%, S 46%", "motion": "stretches S–O symmetrically"}, {"frequency_cm-1": 741, "symmetry": "Ag", "relative_intensity": null, "raman_active": true, "kinetic_energy": "O 90%", "motion": "stretches S–O antisymmetrically"}, {"frequency_cm-1": 749, "symmetry": "Au", "relative_intensity": 56, "raman_active": false, "kinetic_energy": "O 89%", "motion": "stretches S–O antisymmetrically"}, {"frequency_cm-1": 751, "symmetry": "Ag", "relative_intensity": null, "raman_active": true, "kinetic_energy": "O 56%, S 44%", "motion": "stretches S–O symmetrically"}, {"frequency_cm-1": 1063, "symmetry": "Au", "relative_intensity": 14, "raman_active": false, "kinetic_energy": "O 96%", "motion": "stretches S–O symmetrically"}, {"frequency_cm-1": 1065, "symmetry": "Ag", "relative_intensity": null, "raman_active": true, "kinetic_energy": "O 96%", "motion": "stretches S–O symmetrically"}, {"frequency_cm-1": 1118, "symmetry": "Au", "relative_intensity": 5, "raman_active": false, "kinetic_energy": "O 86%", "motion": "stretches S–O symmetrically"}, {"frequency_cm-1": 1127, "symmetry": "Ag", "relative_intensity": null, "raman_active": true, "kinetic_energy": "O 85%, S 15%", "motion": "stretches S–O symmetrically"}, {"frequency_cm-1": 1252, "symmetry": "Au", "relative_intensity": 6, "raman_active": false, "kinetic_energy": "O 55%, S 45%", "motion": "stretches S–O antisymmetrically"}, {"frequency_cm-1": 1254, "symmetry": "Ag", "relative_intensity": null, "raman_active": true, "kinetic_energy": "O 56%, S 44%", "motion": "stretches S–O antisymmetrically"}, {"frequency_cm-1": 1263, "symmetry": "Ag", "relative_intensity": null, "raman_active": true, "kinetic_energy": "O 56%, S 44%", "motion": "stretches S–O antisymmetrically"}, {"frequency_cm-1": 1264, "symmetry": "Au", "relative_intensity": 100, "raman_active": false, "kinetic_energy": "O 55%, S 45%", "motion": "stretches S–O antisymmetrically"}, {"frequency_cm-1": 1265, "symmetry": "Ag", "relative_intensity": null, "raman_active": true, "kinetic_energy": "O 56%, S 44%", "motion": "stretches S–O antisymmetrically"}, {"frequency_cm-1": 1269, "symmetry": "Au", "relative_intensity": 70, "raman_active": false, "kinetic_energy": "O 55%, S 45%", "motion": "stretches S–O antisymmetrically"}, {"frequency_cm-1": 1285, "symmetry": "Au", "relative_intensity": 82, "raman_active": false, "kinetic_energy": "O 55%, S 45%", "motion": "stretches S–O antisymmetrically"}, {"frequency_cm-1": 1342, "symmetry": "Ag", "relative_intensity": null, "raman_active": true, "kinetic_energy": "O 54%, S 46%", "motion": "stretches S–O antisymmetrically"}]}, "structure": {"cell": {"a": 5.542, "b": 7.751, "c": 9.45, "alpha": 93.94, "beta": 97.18, "gamma": 109.27}, "sites": [["Sr", "1a", 0, 0, 0], ["Sr", "1h", 0.5, 0.5, 0.5], ["S", "2i", 0.0018, 0.6485, 0.2661], ["S", "2i", 0.3262, 0.7289, 0.8148], ["O", "2i", 0.0764, 0.7949, 0.1769], ["O", "2i", 0.1439, 0.3187, 0.6245], ["O", "2i", 0.122, 0.8065, 0.8165], ["O", "2i", 0.2072, 0.5814, 0.3176], ["O", "2i", 0.2034, 0.5169, 0.8519], ["O", "2i", 0.407, 0.7169, 0.6756], ["O", "2i", 0.4637, 0.1958, 0.0665]], "relaxed_in": "r²SCAN", "starting_structure": "a guess, made by putting other elements into another crystal's structure, and relaxing or resizing it with learned potentials"}, "ground_state": {"method": "r²SCAN", "program": "dft", "energy_above_hull_meV_per_atom": 16, "magnetic_order": "none"}, "notes_on_the_results": {"notes": ["The second strongest line, at 1285 cm⁻¹, is 82% as strong as the strongest, so a small error could make them change places.", "The Born charges, as means over directions and each element's atoms, are 2.62 for Sr, 3.34 for S and −1.33 for O. A line's dipole needn't follow from the mean Born charges, since their principal values run from 1.67 to 3.22 for Sr and from −2.73 to −0.71 for O."]}, "run_times": {"this_property": ["r²SCAN DFPT Γ-point phonons, permittivity and Born charges with their ground state (20 atoms, 24 k-points, further k-points of its own for the field's response): 44 s on 16 vCPUs (AMD EPYC)."]}}